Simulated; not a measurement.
{"property": "ideal shear strength", "host": "TiAl", "host_structure": "L1₀", "load": "shear on (1 1 1) along [1 -1 0]", "series": ["Ideal strengths of L1₀ TiAl", "The ideal strength of L1₀ crystals in shear on (1 1 1) along [1 -1 0]"], "definition": "The crystal's (1 1 1) planes, whose normal is z, are sheared evenly towards [1 -1 0], which is x, with its atoms and the other five stresses relaxed. The ideal strength is the first peak of the true stress against the engineering strain, along a path that keeps the cell's periodicity and the symmetry that the load leaves. It is an upper bound for a crystal with no defects, and real ones usually fail far below it.", "method": "r²SCAN, PBEsol and RPBE each relaxed the crystal and followed its own path, in VASP 6.6.1 (a patched build), in a cell of 2 atoms with 4,500 k-points and Methfessel–Paxton smearing of 0.2 eV. All values are from plane waves to 600 eV and the PAW datasets Ti_sv_GW and Al. Stresses were corrected for the basis's Pulay stress. An optimiser of ours relaxed whatever the load's symmetry leaves free, until what was left should change the stress by about 1% or 0.02 GPa, though a point, even the peak, can be some 6% high where the crystal is about to give way. The highest point was then nudged, within that symmetry, and relaxed again more tightly. A fall of under 2% or 0.12 GPa isn't counted as a peak. The peak is the highest calculated point, so its strain can be off by half a step, and its stress can be about 2% low. The runs had no spin. r²SCAN's path was tested near its highest stress, and further back if it was unstable there. The test took the phonons by finite displacements (Phonopy), at the 16 wavevectors of a supercell of 32 atoms with 128 k-points, and long waves in every direction from the elastic constants under that stress. It misses instabilities at other wavevectors, and any that has healed by that strain. Wavevectors are in the conventional cell's reciprocal vectors. There is no spin–orbit coupling, zero-point motion or temperature.", "known_errors": "On the cases calculated so far, the main method missed its check against published measurements, most of them taken from abstracts or at second hand: a crystal's lowest limit in shear differed from the stress at an indenter's first pop-in by 38% (1.9 GPa) at the median of 22 crystals, and was the higher in 12, and the order was right in 83% of the pairs whose measurements differ by over 30%. In a sample of cases, a finer k-mesh with less smearing moved most peaks by under 1%, but several metals' by up to 7%. Where a curve pauses, the mesh can also decide whether that pause counts as the first peak, and so change the value severalfold. Single points in a second code, our DFT code, on the same structures gave most peak stresses within 2%, and all over 1 GPa within 6%. A metal's first slope is less certain than its peak. ", "doubts": ["Some of these results are doubtful; see the notes after them."], "peak_stress_GPa": {"r2SCAN": 8.32, "PBEsol": 7.6, "RPBE": 7.1}, "agreement": "The methods span 1.22 GPa, or 16% of their mean size.", "strain_at_the_peak_percent": {"r2SCAN": 21.0, "PBEsol": 21.0, "RPBE": 21.0}, "how_the_path_ends": {"r2SCAN, PBEsol and RPBE": "The stress passes through a smooth peak."}, "earlier_instability": "In r²SCAN no tested phonon or long wave is clearly unstable at a strain of 21.0%, where the stress is 100% of its highest.", "peak_stress_over_modulus_under_this_load_r2SCAN": 0.134, "unstrained_crystal": {"space_group": "P4/mmm (123)", "conventional_cell_to_which_the_indices_refer": {"r2SCAN": {"a_ang": 3.975, "c_ang": 4.062}, "PBEsol": {"a_ang": 3.955, "c_ang": 4.04}, "RPBE": {"a_ang": 4.024, "c_ang": 4.104}}, "modulus_under_this_load_from_the_elastic_constants_r2SCAN_GPa": 62, "the_same_from_a_parabola_through_the_path's_first_three_points_r2SCAN_GPa": 64, "structure_r2SCAN": {"cell_ang": [[2.811, 0.0, 0.0], [0.0, 1.6, 2.311], [0.0, -3.34, 2.311]], "atoms_ang": ["Ti 0.000 0.000 0.000", "Al 1.405 -0.870 2.311"]}}, "path_r2SCAN": {"columns": ["strain_percent", "stress_GPa", "energy_meV_per_atom", "volume_change_percent", "strain_along_z_percent", "the_Ti–Al_bond_that_stretches_most_ang"], "rows": ["0.0 | 0.0 | 0.0 | 0.0 | 0.0 | 2.842", "1.4 | 0.86 | 0.6 | 0.0 | 0.0 | 2.856", "3.5 | 2.04 | 3.7 | 0.0 | 0.0 | 2.88", "7.0 | 3.77 | 13.9 | 0.0 | 0.1 | 2.922", "10.5 | 5.45 | 30.4 | 0.1 | 0.3 | 2.969", "14.0 | 6.93 | 52.8 | 0.2 | 0.5 | 3.021", "17.5 | 7.93 | 79.9 | 0.4 | 0.8 | 3.076", "21.0 | 8.32 | 109.9 | 0.5 | 0.9 | 3.134", "22.8 | 8.22 | 125.2 | 0.6 | 1.0 | 3.165", "24.5 | 7.7 | 140.0 | 0.7 | 0.9 | 3.196"]}, "tests_of_stability_r2SCAN": {"columns": ["strain_percent", "lowest_phonon", "stiffness_of_the_softest_long_wave_GPa"], "rows": ["21.0 | 0.33i THz at q = (0.5, -0.5, 0.5) | 4.4"]}, "path_PBEsol_strain_percent_and_stress_GPa": "0.0 0.0; 1.4 0.7; 3.5 1.66; 7.0 3.3; 10.5 4.91; 14.0 6.31; 17.5 7.26; 21.0 7.6; 22.8 7.45; 24.5 6.96", "path_RPBE_strain_percent_and_stress_GPa": "0.0 0.0; 1.4 0.72; 3.5 1.72; 7.0 3.21; 10.5 4.69; 14.0 5.96; 17.5 6.81; 21.0 7.1; 22.8 6.96; 24.5 6.46", "at_the_highest_stress_r2SCAN": {"space_group": "P-1 (2)", "stresses_xx_yy_zz_yz_xz_xy_GPa_tension_positive": [0.0, 0.0, 0.0, 0.0, 8.32, 0.0], "bonds_in_the_cell_with_their_lengths_unstrained_and_here_ang": ["2 Ti–Al: 2.84 to 3.13", "2 Ti–Al: 2.84 to 2.96", "1 Ti–Ti: 2.81 to 2.81", "1 Al–Al: 2.81 to 2.81", "2 Ti–Al: 2.84 to 2.79", "1 Ti–Ti: 2.81 to 2.75", "1 Al–Al: 2.81 to 2.75", "2 Ti–Al: 2.84 to 2.74"], "structure": {"cell_ang": [[2.748, 0.0, 0.0], [0.601, 1.443, 2.333], [0.244, -3.591, 2.333]], "atoms_ang": ["Ti 0.000 0.000 0.000", "Al 1.796 -1.074 2.333"]}}, "notes_on_the_results": {"doubts": ["At the highest stress, r²SCAN has a state with moments of up to 0.63 μB that is 10.1 meV an atom lower. On the same structure its stress is about 6.77 GPa, against 8.32 without spin."]}, "run_times": ["r²SCAN relaxation of the crystal, in VASP (2 atoms): 382 s on 16 vCPUs (AMD EPYC).", "r²SCAN relaxations along the path, in VASP, 2 runs (2 atoms): 1,486 to 1,719 s each on 16 vCPUs (AMD EPYC, Intel Xeon).", "r²SCAN single point at the peak, and a trial of moments, in VASP (2 atoms): 528 s on 16 vCPUs (AMD EPYC).", "r²SCAN phonons and stiffness of the unstrained crystal, in VASP (32 atoms): 2,165 s on 32 vCPUs (AMD EPYC).", "r²SCAN phonons and stiffness of the strained crystal, in VASP (32 atoms): 10,132 s on 32 vCPUs (AMD EPYC).", "PBEsol relaxation of the crystal, in VASP (2 atoms): 45 s on 16 vCPUs (AMD EPYC).", "PBEsol relaxations along the path, in VASP (2 atoms): 1,358 s on 16 vCPUs (AMD EPYC).", "RPBE relaxation of the crystal, in VASP (2 atoms): 51 s on 16 vCPUs (AMD EPYC).", "RPBE relaxations along the path, in VASP (2 atoms): 973 s on 16 vCPUs (AMD EPYC)."]}